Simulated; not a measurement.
{"formula": "Fr2LuAgF6", "space_group": "Fm-3m", "property": "effective masses", "method": {"name": "r²SCAN without spin–orbit coupling or phonons, as the bare bands' conductivity masses, averaged over each edge's carriers at 300 K", "program": "The DFT code and BoltzTraP2 26.3.1"}, "notes": ["The distance to the next band is the least at one k-point, among the states within 0.1 eV of the edge.", "Spin–orbit coupling on its heavy atoms can change the masses markedly.", "Spin–orbit coupling splits a degenerate valence top, and in our tests on nine cubic crystals made the holes' density-of-states mass 1.8 times lighter.", "r²SCAN puts lutetium's filled 4f level too high, so it may form the valence top here or mix into it, where a real crystal's doesn't.", "The remaining notes are on the crystal's structure and ground state.", "Nearly all the compounds of Fr from which the hull is built are copies of like elements' compounds, so a missing competing phase is likelier than usual.", "r²SCAN puts Cu's and Ag's filled d levels too high, so such a compound's gap is typically 1 to 2 eV too narrow, and can close."], "caution": "Some of these results are doubtful; see the notes after them.", "values": {"electron_mass_mₑ": 0.46, "electron_density_of_states_mass_mₑ": 0.45, "effective_density_of_conduction_states_at_300_K_per_cm3": 7.6e+18, "conduction_bottom_at": "Γ", "distance_to_the_next_conduction_band_eV": 2.92, "hole_mass_mₑ": 3.5, "hole_density_of_states_mass_mₑ": 19, "effective_density_of_valence_states_at_300_K_per_cm3": 2.1e+21, "valence_top_at": "L", "distance_to_the_next_valence_band_eV": 0.0}, "structure": {"cell": {"a": 9.231}, "sites": [["Fr", "8c", 0.25, 0.25, 0.25], ["Ag", "4a", 0, 0, 0], ["Lu", "4b", 0.5, 0.5, 0.5], ["F", "24e", 0.2688, 0, 0]], "relaxed_in": "r²SCAN", "starting_structure": "a guess, made by putting other elements into another crystal's structure, with its cell estimated from like compounds, by learned potentials and a fit to DFT's volumes"}, "ground_state": {"method": "r²SCAN", "program": "dft", "energy_above_hull_meV_per_atom": 0, "magnetic_order": "none"}, "notes_on_the_results": {"notes": ["Two bands meet at the valence top, to within 5 meV."], "on_the_method": {"known_error": "We have no test on bands as narrow as its holes', whose masses depend strongly on the functional, and whose real carriers often hop as small polarons, while in our tests the electrons' masses of 12 semiconductors were 8% off HSE06's."}}, "run_times": {"this_property": ["r²SCAN single point with band energies, 2 runs (10 atoms, 4×4×4 k-mesh): 10 s (bands at 1 k-point) and 15 s (bands at 20 k-points) on 4 vCPUs (Intel Xeon).", "r²SCAN single point with band energies, 4 runs (10 atoms, 4×4×4 k-mesh): from 9 s (bands at 146 k-points) to 38 s (bands at 320 k-points) on 16 vCPUs, summing to 76 s.", "BoltzTraP2, band interpolation and Boltzmann transport (10 atoms, 3 bands, 250 irreducible k-points): 5 s on 4 vCPUs (AMD EPYC).", "Together these used 22 vCPU-minutes."]}}